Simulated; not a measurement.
{"series": "Ordered monolayers: R = butyl; bare Ti(0001); 5.39 molecules per nm²", "what_changes": "the head", "about": "These values are gathered from the members' own records, and the series may have further members that aren't given here. A pair of members is compared in the methods that have both. The methods disagree on it if two put it in opposite orders, each by more than any stated margin, and it's otherwise too close to tell if one is within that margin. Signs are counted likewise. A percentage is null where the mean size is within the margin. Agreement between methods doesn't show that they're right.", "quantities": [{"quantity": "the energy of the equation, per molecule, in eV", "methods_and_checks": ["Plane-wave PAW DFT in VASP 6.6.1, at 0 K with no vibrations. rev-vdW-DF2 relaxed the structures, and r²SCAN+rVV10, optB88-vdW and BEEF-vdW are single points on those. These calculations missed our marks against measured monolayers, as their changes of work function are off by 69 to 87%, mostly too negative, and their energies are unchecked. A second, harder search of 55 random layers found a packing over 0.1 eV lower for 3 of them, by up to 0.3 eV (16%). It moved their changes of work function, which depend strongly on the packing, by about 0.14 eV (12%) on average, and by up to 1.6 eV."], "members": [{"member": "R–COOH → RCOO* + ½ H₂", "note": "A carboxylate has bent over, and binds through its carbon too, with two single C–O bonds. Its dipole is unlike the upright form's. A run with spin in rev-vdW-DF2, on the relaxations' k-points, kept 2.9 μB a cell, which the values leave out.", "rev-vdW-DF2": -4.77, "r²SCAN+rVV10": -5.23, "optB88-vdW": -5.02, "BEEF-vdW": -4.04}, {"member": "R–NH₂ → RNH₂*", "note": "A run with spin in rev-vdW-DF2, on the relaxations' k-points, kept 2.8 μB a cell, which the values leave out. ", "rev-vdW-DF2": -1.24, "r²SCAN+rVV10": -1.35, "optB88-vdW": -1.39, "BEEF-vdW": -0.97}, {"member": "R–SH → RS* + ½ H₂", "note": "A run with spin in rev-vdW-DF2, on the relaxations' k-points, kept 3.2 μB a cell, which the values leave out.", "rev-vdW-DF2": -3.06, "r²SCAN+rVV10": -3.28, "optB88-vdW": -3.19, "BEEF-vdW": -2.63}], "agreement": {"margin": 0.1, "all methods": {"on_each_member's_sign": {"agree": 3, "disagree": 0}, "on_each_pair's_order": {"agree": 3, "disagree": 0}}, "r²SCAN+rVV10 against rev-vdW-DF2": {"on_each_member's_sign": {"agree": 3, "disagree": 0}, "on_each_pair's_order": {"agree": 3, "disagree": 0}, "mean_difference": -0.263, "mean_absolute_difference_as_percent_of_the_mean_size": 8.7, "mean_absolute_difference_in_changes_between_members_as_percent_of_their_mean_size": 9.9}, "optB88-vdW against rev-vdW-DF2": {"on_each_member's_sign": {"agree": 3, "disagree": 0}, "on_each_pair's_order": {"agree": 3, "disagree": 0}, "mean_difference": -0.177, "mean_absolute_difference_as_percent_of_the_mean_size": 5.8, "mean_absolute_difference_in_changes_between_members_as_percent_of_their_mean_size": 3.4}, "BEEF-vdW against rev-vdW-DF2": {"on_each_member's_sign": {"agree": 3, "disagree": 0}, "on_each_pair's_order": {"agree": 3, "disagree": 0}, "mean_difference": 0.477, "mean_absolute_difference_as_percent_of_the_mean_size": 15.8, "mean_absolute_difference_in_changes_between_members_as_percent_of_their_mean_size": 13.0}}}, {"quantity": "the change of work function, in eV", "methods_and_checks": ["Plane-wave PAW DFT in VASP 6.6.1, at 0 K with no vibrations. rev-vdW-DF2 relaxed the structures, and r²SCAN+rVV10, optB88-vdW and BEEF-vdW are single points on those. These calculations missed our marks against measured monolayers, as their changes of work function are off by 69 to 87%, mostly too negative, and their energies are unchecked. A second, harder search of 55 random layers found a packing over 0.1 eV lower for 3 of them, by up to 0.3 eV (16%). It moved their changes of work function, which depend strongly on the packing, by about 0.14 eV (12%) on average, and by up to 1.6 eV."], "members": [{"member": "R–COOH → RCOO* + ½ H₂", "note": "A carboxylate has bent over, and binds through its carbon too, with two single C–O bonds. Its dipole is unlike the upright form's. A run with spin in rev-vdW-DF2, on the relaxations' k-points, kept 2.9 μB a cell, which the values leave out.", "rev-vdW-DF2": -1.43, "r²SCAN+rVV10": -1.69, "optB88-vdW": -1.35, "BEEF-vdW": -1.26}, {"member": "R–NH₂ → RNH₂*", "note": "A run with spin in rev-vdW-DF2, on the relaxations' k-points, kept 2.8 μB a cell, which the values leave out. ", "rev-vdW-DF2": -2.87, "r²SCAN+rVV10": -3.15, "optB88-vdW": -2.87, "BEEF-vdW": -2.68}, {"member": "R–SH → RS* + ½ H₂", "note": "A run with spin in rev-vdW-DF2, on the relaxations' k-points, kept 3.2 μB a cell, which the values leave out.", "rev-vdW-DF2": -2.11, "r²SCAN+rVV10": -2.36, "optB88-vdW": -2.07, "BEEF-vdW": -1.99}], "agreement": {"margin": 0.3, "all methods": {"on_each_member's_sign": {"agree": 3, "disagree": 0}, "on_each_pair's_order": {"agree": 3, "disagree": 0}}, "r²SCAN+rVV10 against rev-vdW-DF2": {"on_each_member's_sign": {"agree": 3, "disagree": 0}, "on_each_pair's_order": {"agree": 3, "disagree": 0}, "mean_difference": -0.263, "mean_absolute_difference_as_percent_of_the_mean_size": 12.3, "mean_absolute_difference_in_changes_between_members_as_percent_of_their_mean_size": 2.1}, "optB88-vdW against rev-vdW-DF2": {"on_each_member's_sign": {"agree": 3, "disagree": 0}, "on_each_pair's_order": {"agree": 3, "disagree": 0}, "mean_difference": 0.04, "mean_absolute_difference_as_percent_of_the_mean_size": 1.9, "mean_absolute_difference_in_changes_between_members_as_percent_of_their_mean_size": 5.6}, "BEEF-vdW against rev-vdW-DF2": {"on_each_member's_sign": {"agree": 3, "disagree": 0}, "on_each_pair's_order": {"agree": 3, "disagree": 0}, "mean_difference": 0.16, "mean_absolute_difference_as_percent_of_the_mean_size": 7.5, "mean_absolute_difference_in_changes_between_members_as_percent_of_their_mean_size": 4.9}}}]}